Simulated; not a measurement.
{"material": "amorphous Si₅₇Y₄₃ oxynitride with 29% N", "family": "silicate, aluminate and oxynitride glasses", "design": {"Al": 0, "Mg": 0, "Sr": 0, "La": 0, "Y": 43, "Sc": 0, "Ta": 0, "Ti": 0, "nitrogen": 29}, "nominal_atomic_percent": {"Si": 22.27, "Y": 16.8, "O": 43.25, "N": 17.67}, "method": "One small cell of this glass, which a learned potential quenched from the melt. r²SCAN in the DFT code relaxed the atoms without spin, in a cell whose volume the potential had set, and HSE06 was run on the result. A gap lies between a cell's highest filled and lowest empty levels at Γ, so tail and defect states count. The formation energy is from the elements' crystals and O₂ and N₂ molecules, with no correction. The quench is many orders of magnitude faster than any real melt's, and the glass has no hydrogen or pores, so a deposited film may be denser or lighter. This composition may crystallise, unmix or lose nitrogen when it is really melted.", "check_against_measurements": "None of these values has been checked against measurements.", "atoms_in_the_cell": {"N": 14, "O": 36, "Si": 18, "Y": 14}, "shows_crystalline_order": false, "formation_energy_ev_per_atom": -2.741, "r2scan_gap_ev": 3.72, "hse06_gap_ev": 4.604, "relaxation": {"converged": true, "steps": 7, "energy_change_ev": -0.174, "largest_force_left_ev_per_angstrom": 0.06}, "structure_from_the_learned_potential": {"cubic_cell_side_angstrom": 10.239, "positions_angstrom": {"N": [[0.523, 2.65, 5.308], [3.857, 6.615, 7.093], [8.457, 7.313, 3.188], [9.195, 3.833, 8.715], [9.042, 1.234, 9.51], [8.561, 9.381, 7.869], [1.845, 2.713, 7.779], [8.581, 6.693, 7.135], [8.839, 2.77, 2.612], [7.122, 1.914, 7.503], [1.411, 4.381, 9.823], [0.625, 4.967, 6.877], [7.101, 3.116, 10.099], [3.127, 8.447, 5.14]], "O": [[0.722, 9.485, 9.46], [8.032, 8.123, 0.535], [8.242, 8.741, 5.26], [1.071, 5.328, 4.32], [6.66, 4.556, 6.741], [6.748, 4.641, 3.47], [7.075, 2.573, 4.824], [0.726, 0.977, 1.22], [6.172, 9.906, 10.097], [1.368, 3.679, 2.293], [7.729, 5.645, 0.895], [3.506, 4.233, 3.913], [4.865, 2.788, 6.109], [5.095, 6.566, 4.48], [0.587, 0.43, 7.273], [7.68, 9.973, 2.893], [2.33, 0.88, 5.433], [3.434, 7.677, 9.452], [0.855, 7.005, 8.568], [4.42, 2.62, 9.504], [5.442, 7.883, 1.423], [4.056, 10.044, 7.035], [2.979, 0.262, 0.136], [10.207, 9.508, 3.665], [2.64, 6.135, 2.416], [4.693, 3.896, 1.446], [5.695, 1.634, 1.621], [10.103, 6.385, 1.301], [6.062, 7.578, 9.003], [4.976, 5.333, 9.152], [1.84, 8.688, 1.624], [8.897, 4.546, 4.821], [0.341, 7.871, 6.276], [5.884, 8.142, 6.251], [4.674, 0.306, 4.263], [3.057, 1.507, 2.565]], "Si": [[4.477, 7.454, 5.721], [6.491, 2.957, 6.354], [0.677, 3.9, 8.337], [3.648, 10.069, 5.426], [0.212, 4.285, 5.363], [9.764, 0.077, 8.558], [4.551, 6.817, 8.622], [7.96, 3.558, 3.79], [5.535, 2.88, 0.449], [1.315, 1.731, 6.508], [6.438, 8.355, 0.215], [8.92, 8.327, 6.673], [2.173, 4.753, 3.209], [8.638, 8.949, 3.656], [8.095, 2.461, 8.811], [0.029, 6.473, 7.298], [8.561, 6.903, 1.556], [1.519, 9.936, 0.605]], "Y": [[0.878, 1.499, 3.375], [7.332, 5.355, 8.788], [1.784, 6.538, 0.27], [7.262, 6.333, 5.131], [5.104, 5.802, 2.442], [9.566, 4.123, 0.904], [1.366, 7.757, 3.71], [4.766, 2.502, 3.725], [2.239, 8.62, 7.66], [2.537, 2.546, 0.543], [7.912, 1.114, 1.272], [6.278, 9.918, 7.704], [4.397, 10.044, 1.821], [3.858, 3.913, 7.711]]}}, "structure_relaxed_by_dft": {"cubic_cell_side_angstrom": 10.239, "positions_angstrom": {"N": [[0.493, 2.644, 5.339], [3.851, 6.751, 7.08], [8.444, 7.306, 3.171], [9.18, 3.865, 8.682], [9.093, 1.276, 9.505], [8.586, 9.41, 7.85], [1.824, 2.685, 7.815], [8.593, 6.698, 7.141], [8.847, 2.753, 2.629], [7.107, 1.939, 7.534], [1.391, 4.38, 9.821], [0.658, 4.965, 6.877], [7.138, 3.103, 10.135], [3.145, 8.493, 5.107]], "O": [[0.715, 9.485, 9.48], [8.006, 8.147, 0.545], [8.251, 8.716, 5.261], [1.066, 5.324, 4.301], [6.67, 4.569, 6.716], [6.78, 4.642, 3.498], [7.104, 2.569, 4.842], [0.704, 0.943, 1.255], [6.17, 9.907, 10.071], [1.38, 3.659, 2.289], [7.566, 5.678, 0.926], [3.485, 4.218, 3.935], [4.887, 2.784, 6.099], [5.109, 6.593, 4.452], [0.613, 0.402, 7.253], [7.682, 9.963, 2.901], [2.335, 0.916, 5.415], [3.403, 7.603, 9.475], [0.849, 7.01, 8.554], [4.431, 2.589, 9.57], [5.433, 7.907, 1.411], [4.067, 10.085, 7.021], [2.968, 0.221, 0.207], [10.205, 9.485, 3.693], [2.622, 6.117, 2.4], [4.762, 3.911, 1.477], [5.721, 1.631, 1.641], [9.991, 6.317, 1.21], [6.037, 7.546, 9.003], [4.952, 5.294, 9.07], [1.749, 8.642, 1.641], [8.907, 4.552, 4.842], [0.362, 7.844, 6.244], [5.904, 8.204, 6.202], [4.695, 0.348, 4.273], [3.069, 1.533, 2.571]], "Si": [[4.509, 7.499, 5.688], [6.511, 2.964, 6.355], [0.672, 3.906, 8.338], [3.656, 10.118, 5.422], [0.223, 4.285, 5.372], [9.788, 0.093, 8.557], [4.529, 6.797, 8.62], [7.989, 3.546, 3.819], [5.572, 2.876, 0.483], [1.314, 1.723, 6.51], [6.42, 8.357, 0.194], [8.937, 8.332, 6.671], [2.178, 4.743, 3.199], [8.629, 8.935, 3.659], [8.11, 2.48, 8.82], [0.044, 6.467, 7.276], [8.493, 6.893, 1.537], [1.494, 9.909, 0.637]], "Y": [[0.879, 1.522, 3.382], [7.315, 5.374, 8.728], [1.715, 6.522, 0.277], [7.286, 6.338, 5.122], [5.217, 5.824, 2.406], [9.491, 4.098, 0.861], [1.353, 7.76, 3.766], [4.788, 2.541, 3.716], [2.294, 8.564, 7.635], [2.497, 2.515, 0.538], [7.956, 1.081, 1.279], [6.296, 9.977, 7.697], [4.428, 10.073, 1.858], [3.847, 3.789, 7.748]]}}, "run_times": ["a learned potential's quench at 7 K/ps in LAMMPS, 4 melts to a run, 4 runs (399 to 402 atoms): 3,242 to 3,300 s each on 4 vCPUs (AMD EPYC).", "a learned potential's quench of 6 small cells in LAMMPS (82 atoms): 191 s on 4 vCPUs (AMD EPYC).", "r²SCAN relaxation, 6 runs (79 to 82 atoms): 39 to 62 s each on 16 vCPUs (Intel Xeon).", "r²SCAN single point, 6 runs (79 to 82 atoms): 6 to 14 s each on 16 vCPUs (Intel Xeon).", "HSE06 single point, 6 runs (79 to 82 atoms): 13 to 42 s each on 16 vCPUs (AMD EPYC, Intel Xeon)."]}